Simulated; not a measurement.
{"series": "Pairs of an interstitial H with a defect on a site of Si in 4H-SiC, at the charge 0", "what_changes": "the partner", "about": "These values are gathered from the members' own records, and the series may have further members that aren't given here. A pair of members is compared in the methods that have both. The methods disagree on it if two put it in opposite orders, each by more than any stated margin, and it's otherwise too close to tell if one is within that margin. Signs are counted likewise. A percentage is null where the mean size is within the margin. Agreement between methods doesn't show that they're right.", "quantities": [{"quantity": "the relaxation volume, in Å³", "methods_and_checks": ["Plane-wave PAW DFT, from supercells' stresses, with each method on its own lattice. Against measurements, and as a share of their mean size, HSE06 missed the volumes of 12 dopants in Si, Ge, GaAs and diamond by 20% on average, the pressure shifts of 16 levels in Si, Ge, GaAs and InP by 19%, and the traceless dipoles of 6 defects in Si and diamond by 26%, with every clear sign right. Most of those levels' shifts are largely the band's own. No other host was checked, and so no oxide or nitride."], "members": [{"member": "Al on a site of Si", "HSE06": 6.4, "DD-r²SCAN": 6.5, "r²SCAN": 6.6}, {"member": "As on a site of Si", "HSE06": 4.4, "DD-r²SCAN": 4.4, "r²SCAN": 4.6}, {"member": "B on a site of Si", "HSE06": -1.4, "DD-r²SCAN": -1.3, "r²SCAN": -1.3}, {"member": "Be on a site of Si", "HSE06": 3.0, "DD-r²SCAN": 3.1, "r²SCAN": 2.7}, {"member": "C on a site of Si", "HSE06": -2.9, "DD-r²SCAN": -2.7, "r²SCAN": -2.7}, {"member": "Ga on a site of Si", "HSE06": 7.4, "DD-r²SCAN": 7.4, "r²SCAN": 7.6}, {"member": "Mg on a site of Si", "HSE06": 9.8, "DD-r²SCAN": 9.9, "r²SCAN": 9.9}, {"member": "P on a site of Si", "HSE06": 0.0, "DD-r²SCAN": 0.2, "r²SCAN": 0.3}, {"member": "Sc on a site of Si", "HSE06": 10.9, "DD-r²SCAN": 11.0, "r²SCAN": 11.0}, {"member": "a vacancy of Si", "HSE06": 4.0, "DD-r²SCAN": 3.9, "r²SCAN": 3.8}, {"member": "vanadium on a site of Si", "HSE06": 7.9, "DD-r²SCAN": 8.1, "r²SCAN": 7.9}], "agreement": {"margin": 0.7, "all methods": {"on_each_member's_sign": {"agree": 10, "disagree": 0, "too_close_to_tell": 1}, "on_each_pair's_order": {"agree": 53, "disagree": 0, "too_close_to_tell": 2}}, "DD-r²SCAN against HSE06": {"on_each_member's_sign": {"agree": 10, "disagree": 0, "too_close_to_tell": 1}, "on_each_pair's_order": {"agree": 53, "disagree": 0, "too_close_to_tell": 2}, "mean_difference": 0.0909, "mean_absolute_difference_as_percent_of_the_mean_size": 2.1, "mean_absolute_difference_in_changes_between_members_as_percent_of_their_mean_size": 2.0}, "r²SCAN against HSE06": {"on_each_member's_sign": {"agree": 10, "disagree": 0, "too_close_to_tell": 1}, "on_each_pair's_order": {"agree": 53, "disagree": 0, "too_close_to_tell": 2}, "mean_difference": 0.0818, "mean_absolute_difference_as_percent_of_the_mean_size": 3.3, "mean_absolute_difference_in_changes_between_members_as_percent_of_their_mean_size": 3.7}}}]}